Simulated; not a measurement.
{"formula": "MnRhSi", "space_group": "Ima2", "property": "magnetic ground state among collinear orders", "method": {"name": "r²SCAN", "program": "dft", "known_error": "On metals of V to Ni other than oxides and halides in our tests, it told rightly whether a magnet has a net moment or is an antiferromagnet in 82 of 96, made strong magnets' net moments 14% too large on average, and gave moments to 13 of 22 that have no magnetic order. Its competing phases and elements may have used any of our builds. Put on one zero, their energies agreed within 0.13 meV per atom in nine of ten, but about one magnetic run in fifty ended in another state."}, "notes": ["The moments are spins alone, and a site's is that within a sphere whose radius is about 0.4 of its atom's shortest bond.", "A label such as Mn1 counts that element's sites, in the structure's order.", "Moments that are too large can reverse the polarisation's sign, as they do in iron.", "In our tests r²SCAN made most magnetic metals' net moments too large, a few by over half. A weak moment can be several times too large, and even a large one may not be real.", "r²SCAN's large moments on Mn made several metals' volumes over 5% too large in our tests."], "caution": "Some of these results are doubtful; see the notes after them.", "values": {"magnetic_order": "ferromagnetic", "kind_of_order_is_decided_in_this_method": true, "net_moment_μB_per_formula_unit": 3.94, "magnetisation_T": 1.11, "site_moments_μB": {"Mn1": 3.73, "Mn2": 3.7, "Mn3": 3.76, "Rh1": 0.27, "Rh2": 0.28, "Si1": -0.03, "Si2": -0.13}, "spin_polarisation_at_fermi_level_percent": -33, "list_of_orders": [{"order": "parallel spins", "energy_meV_per_magnetic_atom": 0}, {"order": "spins opposed in none of the Mn1–Mn2 pairs at 3.16 Å, all of the Mn1–Mn3 pairs at 3.36 Å, none of the Mn3–Mn3 pairs at 3.41 Å and all of the Mn1–Mn1 pairs at 3.52 Å", "energy_meV_per_magnetic_atom": 49}, {"order": "spins opposed in half of the Mn1–Mn2 pairs at 3.16 Å, none of the Mn1–Mn3 pairs at 3.36 Å, half of the Mn3–Mn3 pairs at 3.41 Å and none of the Mn1–Mn1 pairs at 3.52 Å", "energy_meV_per_magnetic_atom": 62}, {"order": "spins opposed in all of the Mn1–Mn2 pairs at 3.16 Å, none of the Mn1–Mn3 pairs at 3.36 Å, none of the Mn3–Mn3 pairs at 3.41 Å and all of the Mn1–Mn1 pairs at 3.52 Å", "energy_meV_per_magnetic_atom": 81}]}, "structure": {"cell": {"a": 7.03, "b": 11.013, "c": 6.389}, "sites": [["Mn", "4b", 0.25, 0.009, 0], ["Mn", "4b", 0.25, 0.2122, 0.3803], ["Mn", "4b", 0.25, 0.6955, 0.8912], ["Rh", "4a", 0, 0, 0.3356], ["Rh", "8c", 0.0219, 0.6289, 0.2231], ["Si", "4b", 0.25, 0.0176, 0.5948], ["Si", "8c", 0.0069, 0.6667, 0.5925]], "relaxed_in": "r²SCAN", "starting_structure": "a guess, made by putting other elements into another crystal's structure, and relaxing or resizing it with learned potentials"}, "ground_state": {"method": "r²SCAN", "program": "dft", "energy_above_hull_meV_per_atom": 0}, "notes_on_the_results": {"notes": ["By their coarse meshes of k-points, the list's energies can be several meV off.", "The polarisation is averaged over about 0.1 eV, and is negative since it favours the minority spin.", "This is the lowest state found from 26 collinear starts. The list's distances and energies, per Mn, are from rougher runs with fewer k-points, on the structure relaxed from parallel spins. With the two compared states relaxed and with the full k-points, the best other state of short period (spins opposed in half of the Mn1–Mn2 pairs at 3.16 Å, none of Mn1–Mn3 at 3.36 Å, half of Mn3–Mn3 at 3.41 Å and none of Mn1–Mn1 at 3.52 Å) lies 44 meV per Mn higher. An order that turns over less often, as with two layers up and two down, or unevenly, as with one spin in four, lies closer to parallel spins, at +37 meV per Mn with the full k-points, but isn't counted as the best other state. The list leaves out further states, from +68 up.", "The best other state, which lay at +62 meV per Mn in the rougher runs, has relaxed into a structure that differs from the ground state's by a strain of up to 1.7% and shifts of up to 0.21 Å. A start with parallel spins that is relaxed from there reaches no clearly lower form."]}}